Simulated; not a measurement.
{"formula": "NaCdGe", "space_group": "Imm2", "property": "Bader charges", "method": {"name": "r²SCAN, with Bader's analysis of the density", "program": "our DFT code", "known_error": "In our tests on over 100 crystals, our DFT code's and VASP's mean charges of an element differed by 0.01 e in the median, and by about 0.3 e at most, in perchlorates, where our DFT code's match a calculation with all the electrons."}, "notes": ["A Bader charge is not an oxidation state: in a salt it's usually smaller, and in an alloy it also counts how the atoms share the space.", "Our own script averages the atoms' charges, and gives any maximum of the density on a bond between two like atoms of a non-metal or metalloid to those atoms.", "Electrons between the atoms, as in an electride, count as an atom's unless the density has a maximum there."], "caution": "The crystal's structure or ground state is in some doubt; see the notes after the results.", "values": {"mean_charges_e": {"Na": 0.82, "Cd": -0.14, "Ge": -0.68}, "mean_basin_volumes_Å3": {"Na": 9.5, "Cd": 28.0, "Ge": 29.7}}, "structure": {"cell": {"a": 4.694, "b": 7.07, "c": 8.103}, "sites": [["Na", "2a", 0, 0, 0], ["Na", "2b", 0, 0.5, 0.0689], ["Cd", "4d", 0, 0.2263, 0.3749], ["Ge", "4d", 0, 0.3123, 0.7048]], "relaxed_in": "r²SCAN", "starting_structure": "a guess, made by putting other elements into another crystal's structure, and relaxing or resizing it with learned potentials"}, "ground_state": {"method": "r²SCAN", "program": "our DFT code", "energy_above_hull_meV_per_atom": 17, "magnetic_order": "none"}, "notes_on_the_results": {"notes": ["The remaining notes are on the crystal's structure and ground state.", "Learned potentials relaxed some other structures of this formula and put them higher, and DFT didn't calculate them, so one may still be lower."]}, "run_times": {"this_property": ["Our DFT code, r²SCAN single point with Bader charges (6 atoms, 648 k-points): 13 s on 4 vCPUs (AMD EPYC)."]}}